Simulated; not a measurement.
{"property": "nucleation of a metal on a surface: a small cluster, flat against heaped", "metal": "Au", "atoms": 2, "substrate": "bare tetragonal W₂N(001), of the β-Mo₂N type", "series": ["Au clusters on bare tetragonal W₂N(001), of the β-Mo₂N type, by the number of atoms", "Clusters of 2 atoms on bare tetragonal W₂N(001), of the β-Mo₂N type, by the metal", "Clusters of 2 Au atoms, by the substrate"], "slab": "The slab was cut from the bulk crystal, with 4 atomic layers. The lowest 2 are held at the bulk's places. Its cell has 96 atoms. This ordered crystal is a model of the cubic phase, whose N atoms are disordered. So a structure in which the slab's atoms have moved far can count some of that gain as binding.", "method": "Plane-wave PAW DFT, with a dipole correction, a 3×3 k-mesh and 0.15 eV of Gaussian smearing, from which the energies are extrapolated to none. PBEsol (cutoff 510 eV) chose the structures. r²SCAN+rVV10 (510 eV) and RPBE (510 eV) relaxed those again wherever they give a value, with no wider search. All are on r²SCAN+rVV10's lattice. In the DFT code each final energy had a search for lower electronic states with collinear spins, which doesn't try every magnetic order. There is no spin–orbit, zero-point or thermal term, and no vibrations were calculated. The free atom is in each method's lowest state, which needn't be the real atom's.", "search": "The learned potentials PET-MAD-S v1.6.0 and PET-OMat-S v1.0.0 (with D3) and a third one relaxed 366 random, grown and altered starts, and any that split or came within 4.3 Å of its periodic image was dropped. PBEsol at 450 eV on a 2×2 k-mesh shifted off Γ began to relax 4 of their low structures, and went on with 4, of which 1 had the full settings. A potential also chose some of the relaxations' steps, but every structure here ends on DFT's own forces (at most 0.06 eV/Å, or 0.08 in the other relaxed methods).", "definitions": "A cluster is heaped if an atom sits on top of others, or stands over 1.2 Å above one and clearly further from the slab, so an upright one counts. Any other is called flat, and can be tilted, puckered or even three-dimensional. Either may be a saddle. One under which a bond of the slab has parted counts apart, as reacted. Reactions, alloying and defects weren't searched for. But for their difference, the energies are of the lower of flat and heaped, and a positive binding is a gain.", "known_errors": "This method missed our own marks against measurements. In r²SCAN+rVV10, dimers' binding on metals had a median error of 47% (0.09 eV; always guessing the measured median gives 34%), too strong in 6 of 14, with the right sign in 10 of 11 changes over 0.1 eV. Lone atoms' binding, nearly all on metals, had a median error of 26% (0.53 eV; always guessing the measured median gives 15%), too strong in 21 of 26, with the right sign in 48 of 62 changes over 0.1 eV. Whether the flat cluster of six is the lower gave the observed wetting in 50 of 59 pairs, and wrongly said 'wets' in 9 and 'does not wet' in 0, while guessing that metals alone are wetted gets 50. No nitride, silica or passivated face was among these. A search of twice the effort from another seed, on 25 random pairs of this sort, ended over 0.1 eV lower for 8 of 129 structures and as much higher for 1 (by at most 1.2 eV, or 11% of that one's binding against free atoms). It found 6 forms that the first hadn't, and missed 3. With a denser mesh (and a metal one layer thicker) or a wider sheet, the binding per atom of 12 clusters of four against free atoms moved by at most 0.09 eV (2%). Heaped less flat moved by at most 0.11 eV (10% of its mean size), but for one case whose new search missed the lowest heap, by 2.0 eV.", "doubts": ["Some of these results are doubtful; see the notes after them."], "energies_eV": {"binding per atom, against lone adatoms": {"PBEsol": -0.64, "r²SCAN+rVV10": -0.52, "RPBE": -0.52}, "binding of the last atom, against a lone adatom": {"PBEsol": -1.27, "r²SCAN+rVV10": -1.04, "RPBE": -1.04}, "energy per atom over the bulk metal": {"PBEsol": 0.17, "r²SCAN+rVV10": 0.11, "RPBE": -0.13}, "binding per atom, against free atoms": {"PBEsol": 3.56, "r²SCAN+rVV10": 3.7, "RPBE": 2.59}}, "agreement_on_the_sign": {"binding per atom, against lone adatoms": "all 3 methods agree"}, "forms_not_found": {"heaped": "Of the heaped structures that PBEsol followed, 1 became flat and 2 fell apart."}, "structures_in_PBEsol": {"surface_cell_ang": [[12.1, 0.0], [0.0, 12.1]], "flat": {"shape": "a line", "raised_atoms": 0, "distances_between_neighbours_ang": [2.7], "each_atom's_nearest_in_the_slab_ang": ["W 2.71, W 2.76, N 2.78", "W 2.69, W 2.74, N 2.86"], "heights_over_the_clean_slab's_highest_atom_but_H_ang": [2.02, 1.97], "largest_move_of_a_slab_atom_but_H_ang": 0.23, "bader_charge_e": -0.82, "atoms'_Hirshfeld_moments_muB": [0.0, 0.0], "moment_of_the_cell_muB": 0.0, "work_function_eV": 4.22, "binding_within_the_cluster_lifted_off_and_frozen_eV": 2.39, "binding_of_that_frozen_cluster_to_the_slab_eV": 4.74, "distance_to_its_periodic_image_ang": 9.4, "atoms_from_its_middle_ang": ["Au -0.11 -1.34 0.02", "Au 0.11 1.34 -0.02"], "nearest_slab_atoms_ang": ["W 1.46 1.67 -2.33", "W -1.46 -1.45 -2.32", "W -1.53 1.58 -2.21", "W 1.53 -1.36 -2.20", "N 0.01 -2.99 -2.21", "N -0.01 3.21 -2.19"]}}, "lone_adatom": {"binding_against_the_free_atom_eV": {"PBEsol": 4.2, "r²SCAN+rVV10": 4.22, "RPBE": 3.11}, "in_PBEsol": {"each_atom's_nearest_in_the_slab_ang": ["W 2.79, W 2.79, W 2.84, W 2.84"], "heights_over_the_clean_slab's_highest_atom_but_H_ang": [1.56], "largest_move_of_a_slab_atom_but_H_ang": 0.05, "bader_charge_e": -0.61, "atoms'_Hirshfeld_moments_muB": [0.0], "moment_of_the_cell_muB": 0.0, "work_function_eV": 4.18}}, "free_atom's_unpaired_electrons": {"PBEsol": 1.0, "r²SCAN+rVV10": 1.0, "RPBE": 1.0}, "bulk_metal_cohesive_energy_eV": {"PBEsol": 3.73, "r²SCAN+rVV10": 3.82, "RPBE": 2.46}, "clean_slab_in_PBEsol": {"work_function_eV": 4.0}, "notes_on_the_results": {"doubts": ["The clean slab is magnetic in r²SCAN+rVV10, which may be an artefact, and the energies there include whatever of that magnetism the metal quenches."]}, "run_times": ["relaxations with a learned potential, and not DFT, 3 runs (97 to 98 atoms): 8 to 16 s each on one shared H100.", "search for a cluster's structures on the learned potential PET-MAD-S v1.6.0, 2 runs (97 to 98 atoms): 354 to 512 s each on 8 vCPUs (AMD EPYC, Intel Xeon).", "search for a cluster's structures on the learned potential PET-OMat-S v1.0.0, 2 runs (97 to 98 atoms): 168 to 322 s each on 8 vCPUs (AMD EPYC, Intel Xeon).", "PBEsol points of a first look at a cluster (first steps chosen on PET-MAD-S v1.6.0, corrected to them), in the DFT code, 2 runs (97 to 98 atoms): 262 to 395 s each on 8 vCPUs (Intel Xeon).", "PBEsol points of a first look at a cluster (first steps chosen on PET-OMat-S v1.0.0, corrected to them), in the DFT code, 4 runs (97 to 98 atoms): 86 to 201 s each on 8 vCPUs (AMD EPYC, AMD EPYC 9755, Intel Xeon).", "PBEsol points that relax a cluster (first steps chosen on PET-MAD-S v1.6.0, corrected to them), in the DFT code (98 atoms): 313 s on 8 vCPUs (Intel Xeon).", "PBEsol points that relax a cluster (first steps chosen on PET-OMat-S v1.0.0, corrected to them), in the DFT code, 4 runs (97 to 98 atoms): 125 to 660 s each on 8 vCPUs (AMD EPYC, Intel Xeon).", "PBEsol points that relax a cluster, with the search for lower states (first steps chosen on PET-MAD-S v1.6.0, corrected to them), in the DFT code (98 atoms): 1,009 s on 32 vCPUs (Intel Xeon).", "r²SCAN+rVV10 points that relax a cluster, with the search for lower states (first steps chosen on PET-MAD-S v1.6.0, corrected to them), in the DFT code (98 atoms): 3,548 s on 32 vCPUs (Intel Xeon).", "RPBE points that relax a cluster, with the search for lower states (first steps chosen on PET-MAD-S v1.6.0, corrected to them), in the DFT code (98 atoms): 953 s on 32 vCPUs (AMD EPYC 9755).", "PBEsol single points of a cluster lifted off its slab, with the search for lower states, in the DFT code (2 atoms): 12 s on 8 vCPUs (AMD EPYC).", "r²SCAN+rVV10 relaxation of a clean slab (96 atoms): 3,989 s on 16 vCPUs (AMD EPYC).", "PBEsol relaxation of a clean slab, 2 runs (96 atoms): 215 to 788 s each on 16 vCPUs (AMD EPYC).", "test of whether clusters break a slab's bonds, on the learned potential PET-MAD-S v1.6.0 (100 atoms): 328 s on 4 vCPUs (AMD EPYC).", "test of whether clusters break a slab's bonds, on the learned potential PET-OMat-S v1.0.0 (100 atoms): 258 s on 4 vCPUs (AMD EPYC).", "drawing of a cluster's random starts, 14 runs (97 to 102 atoms): 1 to 3 s each on 4 vCPUs (AMD EPYC, Intel Xeon).", "PBEsol points of a first look at a cluster, in the DFT code (97 atoms): 71 s on 8 vCPUs (AMD EPYC).", "PBEsol points that relax a cluster, with the search for lower states (first steps chosen on PET-OMat-S v1.0.0, corrected to them), in the DFT code (97 atoms): 552 s on 32 vCPUs (AMD EPYC 9755).", "r²SCAN+rVV10 points that relax a cluster, with the search for lower states (first steps chosen on PET-OMat-S v1.0.0, corrected to them), in the DFT code (97 atoms): 1,539 s on 32 vCPUs (Intel Xeon).", "RPBE relaxation of a clean slab, 2 runs (96 atoms): 201 to 962 s each on 16 vCPUs (AMD EPYC).", "RPBE points that relax a cluster, with the search for lower states (first steps chosen on PET-OMat-S v1.0.0, corrected to them), in the DFT code (97 atoms): 514 s on 32 vCPUs (Intel Xeon).", "PBEsol single point of a clean slab, with the search for lower states, in the DFT code (96 atoms): 452 s on 16 vCPUs (AMD EPYC).", "PBEsol states of a free atom in the DFT code (1 atoms): 11 s on 8 vCPUs (AMD EPYC).", "PBEsol relaxation of a bulk metal in the DFT code (1 atoms): 8 s on 8 vCPUs (AMD EPYC).", "single point of the clean slab, with no result as it ran out of memory: 1,421 s on 16 vCPUs (AMD EPYC).", "r²SCAN+rVV10 single point of a clean slab, with the search for lower states, in the DFT code (96 atoms): 1,662 s on 32 vCPUs (AMD EPYC).", "r²SCAN+rVV10 states of a free atom in the DFT code (1 atoms): 33 s on 8 vCPUs (AMD EPYC).", "r²SCAN+rVV10 relaxation of a bulk metal in the DFT code (1 atoms): 11 s on 8 vCPUs (AMD EPYC).", "RPBE single point of a clean slab, with the search for lower states, in the DFT code (96 atoms): 807 s on 16 vCPUs (AMD EPYC).", "RPBE states of a free atom in the DFT code (1 atoms): 12 s on 8 vCPUs (AMD EPYC).", "RPBE relaxation of a bulk metal in the DFT code (1 atoms): 10 s on 8 vCPUs (AMD EPYC)."]}